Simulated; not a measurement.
{"formula": "TaTcS4", "space_group": "Pm", "property": "band gap", "method": {"name": "HSE06, without phonons or spin–orbit coupling, but for the values that name the coupling", "program": "dft", "known_error": "In our tests on 27 semiconductors to which it gave under 1 eV, HSE06 missed the measured gap by 0.2 eV on average."}, "notes": ["HSE06's band edges were sought on its k-mesh, at points where the ground state's bands lie at or near their edges, and where its own levels pointed to a narrower gap. So a place that symmetry doesn't fix is usually taken from those bands, and is only rough.", "The change that spin–orbit coupling makes to the gap is from HSE06 made self-consistent with it.", "Coordinates of k are in the reciprocal axes of the conventional cell."], "values": {"band_gap_eV": 0.96, "gap_type": "indirect", "valence_top_at": "zone-boundary point k = (0, 0, 0.5)", "conduction_bottom_at": "near k = (0, 0.4, 0)", "least_direct_gap_eV": 1.81, "least_direct_gap_at": "near k = (0, 0.33, 0)", "band_gap_with_spin_orbit_eV": 0.93, "least_direct_gap_with_spin_orbit_eV": 1.64}, "structure": {"cell": {"a": 5.545, "b": 3.21, "c": 6.467, "beta": 107.08}, "sites": [["Ta", "1a", 0, 0, 0], ["Tc", "1b", 0.5003, 0.5, 0.0002], ["S", "1a", 0.2526, 0, 0.7517], ["S", "1a", 0.4223, 0, 0.248], ["S", "1b", 0.7373, 0.5, 0.7457], ["S", "1b", 0.9119, 0.5, 0.2553]], "relaxed_in": "r²SCAN+rVV10", "starting_structure": "a guess, made by putting other elements into another crystal's structure, and relaxing or resizing it with learned potentials"}, "ground_state": {"method": "r²SCAN+rVV10", "program": "dft", "energy_above_hull_meV_per_atom": 0, "band_gap_eV": 0.45, "band_gap_with_spin_orbit_eV": 0.44, "magnetic_order": "none"}, "run_times": {"this_property": ["HSE06 single point with band energies, 2 runs (6 atoms): 9 s (45 k-points, bands at 2 k-points) and 11 s (150 k-points, bands at 8 k-points) on 16 vCPUs.", "HSE06 single point (6 atoms, 150 k-points): 14 s on 16 vCPUs (AMD EPYC).", "HSE06+SOC single point with band energies (6 atoms, 45 k-points, bands at 2 k-points): 58 s on 16 vCPUs (Intel Xeon).", "Together these used 25 vCPU-minutes."]}}